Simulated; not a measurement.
{"formula": "SrSnTe3", "space_group": "Pnma", "property": "orbital make-up of the electronic states", "method": {"name": "r²SCAN+rVV10, with Löwdin's projections of the states", "program": "our DFT code", "known_error": "In our tests on 61 crystals, our DFT code and VASP agreed within 0.05 eV on a centre and 1 point on a share nine times in ten, but another choice of orbitals often changes a share by 10 to 60% of itself, and typically moves a centre by 0.1 eV, or by 0.3 for an early metal's d and 0.7 for a metal's p."}, "notes": ["Our DFT code projects the states on free atoms' orbitals, made orthogonal by Löwdin's method, and our own script averages over energy, so counts and shares are approximate.", "A shell's centre is the mean energy of the middle 80% of its filled states, over all its element's atoms, and its marks are the means around their 10% and 90% points. Its count includes its share of the bonds, so a formally empty shell has one too.", "Energies are from the Fermi level, and states are counted down to −17 eV. A shell may have gaps between its marks, so its centre is a mean and needn't be a level. Weight in a distant band can pull a mark far out, and the centre too.", "Densities of states are of both spins, and are converged to about 5%, except beside narrow peaks and in dips. Those at the Fermi level are averaged over about 0.1 eV, so beside a steep edge they take in its tail.", "The rest of the states lies in shells that aren't named, such as most elements' outer s, or in no orbital, as between the atoms. Most metals' empty p shells aren't projected on, so their neighbours' counts and shares take in part of that weight.", "The empty d shell of Sr is projected on for the shares, and not for the counts.", "The d shell of Sr is wide enough to take in part of the neighbours' states, so its weight at the Fermi level can be too high.", "These states are calculated without spin–orbit coupling, which would split Sn 5p and Te 5p."], "structure": {"cell": {"a": 8.965, "b": 4.43, "c": 16.251}, "sites": [["Sr", "4c", 0.0951, 0.25, 0.1797], ["Sn", "4c", 0.3278, 0.25, 0.9335], ["Te", "4c", 0.1791, 0.25, 0.7772], ["Te", "4c", 0.3697, 0.25, 0.5015], ["Te", "4c", 0.4747, 0.25, 0.1142]], "relaxed_in": "r²SCAN+rVV10", "starting_structure": "a guess, made by putting other elements into another crystal's structure, and relaxing or resizing it with learned potentials"}, "values": {"filled_shells": {"Sn 5s": {"electrons_per_atom": 1.6, "centre_eV": -7.06, "lower_mark_eV": -11.5, "upper_mark_eV": -2.1}, "Sn 5p": {"electrons_per_atom": 2.2, "centre_eV": null, "lower_mark_eV": null, "upper_mark_eV": -1.2}, "Te 5s": {"electrons_per_atom": 1.8, "centre_eV": -10.84, "lower_mark_eV": -12.0, "upper_mark_eV": -7.5}, "Te 5p": {"electrons_per_atom": 4.6, "centre_eV": -2.23, "lower_mark_eV": -4.8, "upper_mark_eV": -0.6}}, "states_at_the_fermi_level_per_eV_per_atom": 0.28, "mean_states_per_eV_per_atom_in_ranges_from_the_fermi_level": {"−1.5 to 0 eV": 0.72, "−0.3 to 0 eV": 0.38, "0 to 0.3 eV": 0.23, "0 to 1.5 eV": 0.26}, "shares_at_the_fermi_level_percent": {"Te 5p": 72, "Sn 5s": 11, "Sn 5p": 7, "Sr 4d": 5, "Te 5s": 2, "the rest": 3}, "states_at_the_fermi_level_per_eV_per_atom_of_its_element": {"Sr 4d": 0.066, "Sn 5s": 0.15, "Sn 5p": 0.1, "Te 5s": 0.011, "Te 5p": 0.34}}, "ground_state": {"method": "r²SCAN+rVV10", "program": "our DFT code", "energy_above_hull_meV_per_atom": 38, "magnetic_order": "none"}, "notes_on_the_results": {"notes": ["Part of Sn 5p lies far down, among the s bands, which pull its lower mark down to −11.1 eV, and can pull its centre too, which comes out at −4.25 eV, so neither is given as a value.", "Within 1.5 eV of the Fermi level the density of states, per eV and atom and averaged over about 0.1 eV, is highest (1.07) at −1.35 eV. Within 1.5 eV of the Fermi level it is lowest (0.17) at +0.75 eV."]}, "run_times": {"this_property": ["Our DFT code, r²SCAN+rVV10 single point with density of states, 2 runs (20 atoms, 96 k-points, 480-point k-mesh for the density of states): 1.8 to 1.9 min each on 16 vCPUs (AMD EPYC).", "Of these, the runs added for the analysis of the shells (methods run: r²SCAN+rVV10) used 28 vCPU-minutes.", "Of these, the runs added for the analysis of the Fermi level (methods run: r²SCAN+rVV10) used 31 vCPU-minutes.", "A calculation may also rest on runs that weren't added for it."]}}